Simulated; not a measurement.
{"subject": "Diffusion of Al as an interstitial along the (11-21) twin boundary of TaN (WC type)", "series": ["Interstitials diffusing along the (11-21) twin boundary of TaN (WC type), in which the moving element changes", "Diffusion of Al as an interstitial along grain boundaries of TaN (WC type), in which the boundary changes"], "method": "Plane-wave PAW r²SCAN, at a cutoff of 510 eV, with no spin–orbit coupling, zero-point energy, tunnelling or entropy. The periodic cell has 176 sites and one defect, 8.2 Å from its images. Its size is fixed, as are the atoms at its second boundary, 14.7 Å away. The perfect crystal's cell has 128 sites, and meshes that are about as dense. The perfect crystal's lowest form was also relaxed in r²SCAN in a cell of 432 sites. That changes its lowest energy by -0.43 eV in r²SCAN, and the segregation energies count from there. PBEsol and RPBE take r²SCAN's change. The perfect crystal's barriers are still the smaller cell's. A learned potential proposed the defect's forms and the hops between them, some of several atoms at once, within about 4.5 Å of the boundary. An optimiser of ours then relaxed on r²SCAN's forces the forms that might be lowest, and the forms and saddles of the lowest routes, aiming at 0.03 eV/Å, on 6 k-points and with a Gaussian smearing of 0.25 eV. Those runs had no spin. Hops in which atoms pass from site to site in a ring round the cell were left out. Each relaxed hop was traced from end to end, in steps that move no atom by more than about 1 Å, so a short one may have no points but its ends and its top. No frequencies were calculated. Each energy is a single point on 31 k-points, with a search for lower electronic states, extrapolated from a smearing of 0.15 eV. There the program solves a few k-points and interpolates to the rest, and the search's trials take a coarser mesh. The other methods are such single points on r²SCAN's deciding structures, on 31 k-points, scaled to their own volume of TaN: PBEsol (480 eV, lengths × 0.9954) and RPBE (480 eV, lengths × 1.0098). Lengths, charges and moments are r²SCAN's. A route is a chain of hops that carries Al on without end, at least partly along the named direction, and its migration barrier is its highest point over that defect's lowest form. Each migration barrier counts from the lowest state in its own cell, so where the boundary binds the mover it can have a higher one than the crystal and still carry more.", "known_errors": "In random cases without a gap, a second search, twice as hard and on another potential, changed the easiest direction's value by 0.03 eV on average (2% of the mean value), and by over 0.1 eV in 4 of 32, and the other direction's by 0.02 eV on average (1% of the mean value), and by over 0.1 eV in 3 of 32. In tests, mostly of metals' grain boundaries, a new search in a cell of about twice the area changed the easiest direction's value by 0.15 eV on average (8% of the mean value), and by over 0.1 eV in 7 of 12, and the other direction's by 0.13 eV on average (6% of the mean value), and by over 0.1 eV in 3 of 11. One ordered boundary or interface at 0 K isn't a real one, which is more disordered and has many routes. ", "lab_check": "Too few measurements could be compared to pass or fail our migration barriers in conducting compounds. The mean error of r²SCAN was 1.56 eV for 3 loosely measured activation energies of guests in films of TiN (205% of their size, with all of ours too high). Such measurements disagree widely, and a film may have open gaps between its grains.", "clean_boundary": {"method": "r²SCAN", "crystal": "WC type", "disorientation_deg": 78.97, "energy_J_m2": 2.446, "excess_volume_A": 0.28, "roomiest_hole_radius_A": 1.85, "roomiest_hole_radius_in_the_bulk_A": 1.84, "repeat_in_coincidence_cells": 1, "found_by": "A search of 649 trials on interatomic potentials, ranked by the learned PET-MAD, varied the grains' slide, the boundary's number of atoms and its repeat, at the crystal's composition. r²SCAN relaxed the lowest candidates, and this is the lowest of those that ended soundly, or the simplest that ties with it."}, "doubts": ["Some of these results are doubtful; see the notes after them."], "in_the_perfect_crystal": [{"defect": "Al as an interstitial", "searched": {"PET-MAD": {"starts": 39, "forms": 6, "paths": 60}, "r²SCAN": {"forms": 3, "paths": 3, "further_tops_looked_at": 2}}, "forms": [{"form": "A", "Al": {"neighbours_A": {"N": [1.8, 1.8, 1.8]}, "next_atom_beyond_those_A": 2.38, "Voronoi_volume_A3": 8.1, "Bader_charge_e": 1.55}, "over_the_lowest_form_eV": {"r²SCAN": 0.0}}, {"form": "B", "Al": {"neighbours_A": {"N": [1.92, 1.92, 1.92], "Ta": [2.23, 2.27]}, "next_atom_beyond_those_A": 2.95, "Voronoi_volume_A3": 10.4, "Bader_charge_e": 2.26}, "atoms_between_sites": ["Al", "Ta", "Ta"], "host_atoms_well_off_their_sites": 2, "over_the_lowest_form_eV": {"r²SCAN": 0.95}}], "main_hops": [{"hop": 1, "between_forms": ["B", "B"], "atoms_that_move_A": [["Ta", 0.53]], "Ta_at_the_top": {"neighbours_A": {"N": [2.05, 2.15, 2.15, 2.37], "Ta": [2.31, 2.41]}, "next_atom_beyond_those_A": 2.85, "Voronoi_volume_A3": 11.4, "Bader_charge_e": 1.14, "moment_muB": 0.17}, "top_over_its_two_ends_eV": {"r²SCAN": [0.34, 0.34]}, "top_over_the_lowest_form_eV": {"r²SCAN": 1.29}}, {"hop": 2, "between_forms": ["B", "A"], "atoms_that_move_A": [["Al", 1.84], ["Ta", 1.41], ["Ta", 0.99]], "Al_at_the_top": {"neighbours_A": {"N": [1.76, 1.76]}, "next_atom_beyond_those_A": 2.27, "Voronoi_volume_A3": 9.8, "Bader_charge_e": 1.82}, "top_over_its_two_ends_eV": {"r²SCAN": [1.78, 2.73]}, "top_over_the_lowest_form_eV": {"r²SCAN": 2.73}}], "lowest_route_in_any_direction": {"hops_in_a_repeat": 3, "repeat_A": 2.94, "highest_hop": 2, "migration_barrier_eV": {"r²SCAN": 2.73, "PBEsol": 2.67, "RPBE": 2.27}}}], "at_the_boundary": [{"defect": "Al as an interstitial", "searched": {"PET-MAD": {"starts": 101, "forms": 32, "paths": 725}, "r²SCAN": {"forms": 7, "paths": 9, "further_tops_looked_at": 14}}, "forms": [{"form": "A", "Al": {"height_A": 0.74, "neighbours_A": {"N": [1.8, 1.89]}, "next_atom_beyond_those_A": 2.54, "Voronoi_volume_A3": 12.2, "Bader_charge_e": 1.75}, "atoms_between_sites": ["Al", "Ta", "Ta"], "host_atoms_well_off_their_sites": 2, "over_the_lowest_form_eV": {"r²SCAN": 0.0}}, {"form": "B", "Al": {"height_A": 0.37, "neighbours_A": {"N": [1.75, 1.92, 2.02]}, "next_atom_beyond_those_A": 2.41, "Voronoi_volume_A3": 10.9, "Bader_charge_e": 2.3}, "atoms_between_sites": ["Al", "Ta"], "host_atoms_well_off_their_sites": 1, "over_the_lowest_form_eV": {"r²SCAN": 0.28}}, {"form": "C", "Al": {"height_A": 1.04, "neighbours_A": {"N": [1.75, 1.84]}, "next_atom_beyond_those_A": 2.26, "Voronoi_volume_A3": 10.5}, "atoms_between_sites": ["Al", "N", "Ta"], "host_atoms_well_off_their_sites": 1, "over_the_lowest_form_eV": {"r²SCAN": 0.89}}, {"form": "D", "Al": {"height_A": 0.56, "neighbours_A": {"N": [1.83, 1.87]}, "next_atom_beyond_those_A": 2.44, "Voronoi_volume_A3": 12.5, "Bader_charge_e": 1.69}, "atoms_between_sites": ["Al", "N", "Ta", "Ta"], "host_atoms_well_off_their_sites": 2, "over_the_lowest_form_eV": {"r²SCAN": 2.4}}], "main_hops": [{"hop": 1, "between_forms": ["B", "C"], "atoms_that_move_A": [["Al", 1.39]], "Al_at_the_top": {"height_A": 0.91, "neighbours_A": {"N": [1.76, 1.79]}, "next_atom_beyond_those_A": 2.5, "Voronoi_volume_A3": 11.5, "Bader_charge_e": 1.82, "moment_muB": 0.03}, "top_over_its_two_ends_eV": {"r²SCAN": [1.04, 0.43]}, "top_over_the_lowest_form_eV": {"r²SCAN": 1.32}}, {"hop": 2, "between_forms": ["B", "B"], "atoms_that_move_A": [["Al", 1.58], ["Ta", 1.07], ["Ta", 1.07]], "Al_at_the_top": {"height_A": 0.0, "neighbours_A": {"N": [1.81, 1.81]}, "next_atom_beyond_those_A": 2.52, "Voronoi_volume_A3": 11.0, "Bader_charge_e": 1.82}, "top_over_its_two_ends_eV": {"r²SCAN": [1.06, 1.06]}, "top_over_the_lowest_form_eV": {"r²SCAN": 1.33}}, {"hop": 3, "between_forms": ["D", "B"], "atoms_that_move_A": [["N", 1.5], ["Al", 0.95]], "Al_at_the_top": {"height_A": 0.62, "neighbours_A": {"N": [1.83, 1.83]}, "next_atom_beyond_those_A": 2.41, "Voronoi_volume_A3": 12.3, "Bader_charge_e": 1.81}, "top_over_its_two_ends_eV": {"r²SCAN": [0.07, 2.19]}, "top_over_the_lowest_form_eV": {"r²SCAN": 2.47}}, {"hop": 4, "between_forms": ["D", "B"], "atoms_that_move_A": [["Al", 2.91], ["N", 1.54], ["Ta", 1.2], ["Ta", 1.11]], "Al_at_the_top": {"height_A": 0.02, "neighbours_A": {"N": [1.79]}, "next_atom_beyond_those_A": 2.61, "Voronoi_volume_A3": 13.9, "Bader_charge_e": 1.14}, "top_over_its_two_ends_eV": {"r²SCAN": [0.54, 2.66]}, "top_over_the_lowest_form_eV": {"r²SCAN": 2.94}}, {"hop": 5, "between_forms": ["B", "C"], "atoms_that_move_A": [["Al", 3.3], ["Ta", 1.17], ["Ta", 0.95]], "Al_at_the_top": {"height_A": 1.18, "neighbours_A": {"N": [1.82, 2.13], "Ta": [2.29, 2.37, 2.44]}, "next_atom_beyond_those_A": 2.48, "Voronoi_volume_A3": 11.2, "Bader_charge_e": 1.93}, "top_over_its_two_ends_eV": {"r²SCAN": [3.52, 2.91]}, "top_over_the_lowest_form_eV": {"r²SCAN": 3.79}}], "lowest_route_along_[1-100]": {"hops_in_a_repeat": 3, "repeat_A": {"[1-100]": 5.09, "[11-2-6]": 0.0}, "highest_hop": 4, "migration_barrier_eV": {"r²SCAN": 2.94, "PBEsol": 2.8, "RPBE": 2.56}}, "lowest_route_along_[11-2-6]": {"hops_in_a_repeat": 2, "repeat_A": {"[1-100]": 2.54, "[11-2-6]": 3.24}, "highest_hop": 5, "migration_barrier_eV": {"r²SCAN": 3.79, "PBEsol": 3.87, "RPBE": 3.66}}}], "result": {"in the perfect crystal": {"migration_barrier_eV": {"r²SCAN": 2.73, "PBEsol": 2.67, "RPBE": 2.27}}, "along [1-100]": {"migration_barrier_eV": {"r²SCAN": 2.94, "PBEsol": 2.8, "RPBE": 2.56}}, "along [11-2-6]": {"migration_barrier_eV": {"r²SCAN": 3.79, "PBEsol": 3.87, "RPBE": 3.66}}, "segregation_energy_eV_negative_if_bound": {"r²SCAN": -5.71, "PBEsol": -5.91, "RPBE": -5.9}, "easiest_top_over_the_lowest_state_in_the_perfect_crystal_eV": {"r²SCAN": -2.77, "PBEsol": -3.11, "RPBE": -3.34}, "easiest_direction_less_the_perfect_crystal_eV": {"r²SCAN": 0.21, "PBEsol": 0.13, "RPBE": 0.3}, "agreement": "The methods agree on the sign. In r²SCAN, PBEsol and RPBE the migration barrier is higher along the boundary. They span 0.17 eV, or 57% of the largest.", "with_the_segregation_energy_counted": {"about": "That difference plus the segregation energy is the change in the activation energy of the flux that this defect carries, while it's dilute and in equilibrium with the perfect crystal. A strongly bound one soon fills its sites, and then gains less. Another defect may carry more.", "easiest_direction_less_the_perfect_crystal_eV": {"r²SCAN": -5.5, "PBEsol": -5.78, "RPBE": -5.61}, "agreement": "The methods agree on the sign. In r²SCAN, PBEsol and RPBE that flux has a lower activation energy along the boundary. They span 0.28 eV, or 5% of the largest."}, "log10_rates": {"about": "The common logarithm of (kT/h) exp(−E/kT), per second, with that migration barrier as E. The prefactor is assumed, and entropies and correlation are left out, so it may be off by a few powers of ten. It's for a defect that is already there.", "at_100_C": {"easiest direction": {"r²SCAN": -26.8, "PBEsol": -24.9, "RPBE": -21.7, "spread": 5.1}, "perfect crystal": {"r²SCAN": -24.0, "PBEsol": -23.2, "RPBE": -17.8, "spread": 6.2}}, "at_400_C": {"easiest direction": {"r²SCAN": -8.9, "PBEsol": -7.8, "RPBE": -6.0, "spread": 2.9}, "perfect crystal": {"r²SCAN": -7.3, "PBEsol": -6.8, "RPBE": -3.8, "spread": 3.5}}}}, "structures": {"of": "Al as an interstitial, at the boundary, relaxed in r²SCAN", "cell_A": [[5.0862, 6.4738, 0.0], [-5.0862, 6.4738, 0.0], [0.0, 0.0, 29.3503]], "boundary_at_z_A": 14.68, "symbols": "N Ta N N Ta N Ta N N Ta N Ta N N Ta N Ta N N Ta Ta N Ta N Ta N Ta N Ta N Ta N Ta N Ta N Ta N Ta N Ta N Ta N Ta N Ta N Ta N Ta N Ta N Ta N Ta N Ta Ta N Ta N Ta N Ta N Ta N Ta N Ta N Ta N Ta N Ta N Ta N Ta N Ta N Ta N Ta N Ta N Ta N Ta N Ta N Ta Ta N Ta N Ta N Ta N Ta N Ta N Ta N Ta N Ta N Ta N Ta N Ta N Ta N Ta N Ta N Ta N Ta N Ta N Ta N Ta Ta N Ta N Ta N Ta N Ta N Ta N Ta N Ta N Ta N Ta N Ta N Ta N Ta N Ta N Ta N Ta N Ta N Ta N Ta N Ta Al", "lowest_form_A": [[0.0, 4.42, 0.0], [1.46, 3.14, 0.83], [-0.19, 1.8, 1.52], [0.19, 1.8, 27.83], [-1.46, 3.14, 28.52], [-2.54, 7.65, 0.0], [-1.08, 6.38, 0.83], [-2.73, 5.04, 1.52], [-2.36, 5.04, 27.83], [-4.0, 6.38, 28.52], [2.54, 7.65, 0.0], [4.0, 6.38, 0.83], [2.36, 5.04, 1.52], [2.73, 5.04, 27.83], [1.08, 6.38, 28.52], [-0.0, 10.89, 0.0], [1.46, 9.62, 0.83], [-0.19, 8.28, 1.52], [0.19, 8.28, 27.83], [-1.46, 9.62, 28.52], [-1.03, 3.8, 2.06], [-0.18, 5.76, 2.73], [1.53, 4.48, 3.39], [-0.17, 3.19, 4.04], [-1.01, 5.14, 4.69], [-0.17, 0.62, 5.34], [-1.01, 2.58, 5.99], [-0.16, 4.53, 6.64], [1.53, 3.24, 7.28], [-0.16, 1.96, 7.94], [-1.01, 3.91, 8.59], [-0.16, 5.87, 9.23], [-1.0, 1.35, 9.91], [-0.16, 3.29, 10.57], [1.54, 2.02, 11.18], [-0.16, 0.74, 11.86], [-0.98, 2.68, 12.61], [-0.18, 4.76, 13.07], [0.93, 4.73, 14.81], [-0.11, 1.84, 14.76], [-1.6, 3.2, 15.62], [-0.04, 4.4, 16.45], [0.98, 2.59, 16.88], [0.16, 0.68, 17.52], [-1.54, 1.98, 18.23], [0.16, 3.26, 18.84], [1.01, 1.31, 19.48], [0.16, 5.84, 20.1], [1.0, 3.89, 20.76], [0.16, 1.94, 21.42], [-1.54, 3.23, 22.07], [0.16, 4.51, 22.71], [1.01, 2.56, 23.36], [0.16, 0.61, 24.01], [1.01, 5.14, 24.66], [0.17, 3.18, 25.31], [-1.53, 4.48, 25.96], [0.18, 5.76, 26.62], [1.03, 3.8, 27.29], [-3.57, 7.04, 2.06], [-2.72, 9.0, 2.73], [-1.02, 7.72, 3.39], [-2.72, 6.43, 4.04], [-3.56, 8.38, 4.69], [-2.71, 3.86, 5.34], [-3.56, 5.81, 5.99], [-2.71, 7.76, 6.64], [-1.01, 6.48, 7.29], [-2.7, 5.19, 7.94], [-3.55, 7.15, 8.59], [-2.7, 9.1, 9.22], [-3.54, 4.57, 9.89], [-2.7, 6.52, 10.52], [-1.0, 5.24, 11.2], [-2.7, 3.94, 11.89], [-3.54, 5.88, 12.5], [-2.62, 7.75, 12.95], [-1.08, 6.58, 13.78], [-2.57, 5.26, 14.66], [-4.05, 6.44, 15.59], [-2.41, 7.89, 16.17], [-1.49, 5.9, 16.77], [-2.41, 3.96, 17.54], [-4.08, 5.22, 18.18], [-2.38, 6.52, 18.79], [-1.54, 4.57, 19.46], [-2.39, 9.08, 20.1], [-1.54, 7.13, 20.76], [-2.39, 5.18, 21.41], [-4.08, 6.46, 22.07], [-2.38, 7.75, 22.71], [-1.53, 5.8, 23.36], [-2.38, 3.85, 24.01], [-1.53, 8.37, 24.66], [-2.37, 6.42, 25.31], [-4.07, 7.71, 25.96], [-2.36, 8.99, 26.62], [-1.52, 7.04, 27.29], [1.52, 7.04, 2.06], [2.36, 9.0, 2.73], [4.07, 7.72, 3.39], [2.37, 6.43, 4.04], [1.53, 8.38, 4.69], [2.38, 3.86, 5.34], [1.53, 5.81, 5.99], [2.38, 7.77, 6.64], [4.08, 6.48, 7.29], [2.38, 5.2, 7.93], [1.54, 7.15, 8.58], [2.39, 9.1, 9.25], [1.54, 4.57, 9.86], [2.4, 6.55, 10.5], [4.08, 5.24, 11.16], [2.41, 4.01, 11.72], [1.54, 5.9, 12.37], [2.36, 7.85, 13.17], [4.12, 6.48, 13.79], [2.85, 5.38, 14.89], [1.43, 7.24, 15.03], [2.74, 7.92, 16.43], [3.54, 5.91, 16.85], [2.68, 3.95, 17.5], [0.97, 5.24, 18.13], [2.68, 6.5, 18.82], [3.53, 4.56, 19.46], [2.69, 9.09, 20.13], [3.54, 7.12, 20.78], [2.7, 5.18, 21.41], [1.0, 6.46, 22.06], [2.7, 7.75, 22.72], [3.55, 5.8, 23.36], [2.71, 3.85, 24.01], [3.56, 8.37, 24.66], [2.72, 6.42, 25.31], [1.02, 7.71, 25.96], [2.72, 8.99, 26.62], [3.57, 7.04, 27.29], [-1.03, 10.28, 2.06], [-0.18, 12.23, 2.73], [1.53, 10.96, 3.39], [-0.17, 9.66, 4.04], [-1.01, 11.62, 4.69], [-0.16, 7.09, 5.34], [-1.01, 9.05, 5.99], [-0.16, 11.0, 6.63], [1.54, 9.72, 7.29], [-0.16, 8.43, 7.93], [-1.0, 10.38, 8.57], [-0.15, 12.34, 9.23], [-1.0, 7.81, 9.88], [-0.15, 9.76, 10.53], [1.55, 8.49, 11.21], [-0.16, 7.21, 11.83], [-1.05, 9.18, 12.48], [-0.17, 11.13, 13.04], [1.43, 9.84, 13.8], [-0.17, 8.57, 14.4], [-1.55, 9.85, 15.51], [0.15, 11.1, 16.3], [1.01, 9.17, 16.91], [0.13, 7.21, 17.53], [-1.55, 8.46, 18.12], [0.13, 9.75, 18.84], [0.98, 7.79, 19.46], [0.15, 12.32, 20.12], [1.0, 10.37, 20.77], [0.15, 8.41, 21.41], [-1.54, 9.7, 22.06], [0.16, 10.99, 22.72], [1.01, 9.04, 23.36], [0.16, 7.08, 24.01], [1.01, 11.61, 24.66], [0.17, 9.66, 25.31], [-1.53, 10.95, 25.96], [0.18, 12.23, 26.62], [1.03, 10.27, 27.29], [1.49, 2.41, 13.93]], "top_of_the_easiest_route_A": [[0.0, 4.42, 0.0], [1.46, 3.14, 0.83], [-0.19, 1.8, 1.52], [0.19, 1.8, 27.83], [-1.46, 3.14, 28.52], [-2.54, 7.65, 0.0], [-1.08, 6.38, 0.83], [-2.73, 5.04, 1.52], [-2.36, 5.04, 27.83], [-4.0, 6.38, 28.52], [2.54, 7.65, 0.0], [4.0, 6.38, 0.83], [2.36, 5.04, 1.52], [2.73, 5.04, 27.83], [1.08, 6.38, 28.52], [0.0, 10.89, 0.0], [1.46, 9.62, 0.83], [-0.19, 8.28, 1.52], [0.19, 8.28, 27.83], [-1.46, 9.62, 28.52], [-1.05, 3.8, 2.06], [-0.21, 5.76, 2.73], [1.48, 4.48, 3.39], [-0.24, 3.19, 4.04], [-1.09, 5.14, 4.68], [-0.25, 0.62, 5.34], [-1.11, 2.58, 5.98], [-0.28, 4.53, 6.63], [1.4, 3.24, 7.28], [-0.3, 1.96, 7.93], [-1.16, 3.91, 8.57], [-0.33, 5.87, 9.22], [-1.17, 1.35, 9.87], [-0.34, 3.3, 10.53], [1.35, 2.02, 11.28], [-0.39, 0.76, 11.79], [-1.25, 2.68, 12.48], [-0.42, 4.69, 13.09], [1.44, 4.05, 14.09], [0.2, 0.15, 14.35], [-1.43, 4.02, 15.25], [0.43, 4.66, 16.24], [1.25, 2.65, 16.86], [0.37, 0.7, 17.51], [-1.34, 2.0, 18.07], [0.34, 3.27, 18.81], [1.17, 1.32, 19.47], [0.33, 5.85, 20.13], [1.16, 3.89, 20.78], [0.3, 1.94, 21.42], [-1.4, 3.22, 22.07], [0.28, 4.52, 22.72], [1.11, 2.56, 23.37], [0.25, 0.61, 24.02], [1.09, 5.14, 24.67], [0.24, 3.18, 25.31], [-1.48, 4.48, 25.96], [0.21, 5.75, 26.62], [1.05, 3.8, 27.29], [-3.59, 7.04, 2.06], [-2.76, 8.99, 2.73], [-1.06, 7.72, 3.39], [-2.78, 6.43, 4.04], [-3.63, 8.38, 4.68], [-2.8, 3.86, 5.33], [-3.66, 5.81, 5.98], [-2.82, 7.77, 6.64], [-1.14, 6.48, 7.28], [-2.84, 5.2, 7.93], [-3.7, 7.15, 8.59], [-2.88, 9.1, 9.26], [-3.73, 4.58, 9.87], [-2.91, 6.53, 10.55], [-1.22, 5.24, 11.16], [-2.93, 3.96, 11.8], [-3.78, 5.92, 12.53], [-2.77, 7.76, 13.06], [-1.2, 6.56, 13.81], [-2.79, 5.16, 14.19], [-3.52, 6.36, 15.69], [-2.17, 7.89, 16.36], [-1.21, 5.94, 17.02], [-2.15, 3.95, 17.46], [-3.88, 5.2, 18.2], [-2.2, 6.52, 18.89], [-1.36, 4.54, 19.48], [-2.22, 9.08, 20.14], [-1.38, 7.13, 20.78], [-2.24, 5.18, 21.43], [-3.95, 6.46, 22.07], [-2.27, 7.75, 22.72], [-1.43, 5.8, 23.37], [-2.29, 3.85, 24.02], [-1.45, 8.37, 24.67], [-2.31, 6.42, 25.31], [-4.02, 7.71, 25.96], [-2.33, 8.99, 26.62], [-1.5, 7.03, 27.29], [1.5, 7.04, 2.06], [2.33, 8.99, 2.73], [4.02, 7.72, 3.39], [2.31, 6.43, 4.04], [1.45, 8.38, 4.68], [2.29, 3.86, 5.34], [1.43, 5.81, 5.98], [2.27, 7.77, 6.63], [3.95, 6.48, 7.28], [2.24, 5.19, 7.92], [1.38, 7.15, 8.56], [2.22, 9.1, 9.21], [1.36, 4.56, 9.87], [2.2, 6.54, 10.46], [3.88, 5.23, 11.16], [2.17, 3.96, 11.88], [1.23, 5.95, 12.33], [2.18, 7.91, 12.98], [3.51, 6.39, 13.69], [2.86, 5.18, 15.18], [1.2, 6.55, 15.56], [2.85, 7.69, 16.23], [3.76, 5.87, 16.9], [2.93, 3.94, 17.56], [1.22, 5.22, 18.19], [2.9, 6.51, 18.81], [3.73, 4.55, 19.49], [2.88, 9.08, 20.1], [3.71, 7.14, 20.76], [2.84, 5.18, 21.42], [1.14, 6.47, 22.07], [2.82, 7.75, 22.71], [3.66, 5.8, 23.37], [2.8, 3.85, 24.02], [3.63, 8.37, 24.67], [2.78, 6.42, 25.31], [1.06, 7.71, 25.96], [2.76, 8.99, 26.62], [3.59, 7.03, 27.29], [-1.05, 10.27, 2.06], [-0.21, 12.23, 2.73], [1.48, 10.96, 3.39], [-0.24, 9.66, 4.04], [-1.09, 11.62, 4.68], [-0.26, 7.09, 5.33], [-1.12, 9.05, 5.98], [-0.28, 11.0, 6.63], [1.4, 9.72, 7.28], [-0.31, 8.43, 7.93], [-1.16, 10.38, 8.58], [-0.32, 12.34, 9.23], [-1.2, 7.82, 9.89], [-0.36, 9.77, 10.52], [1.32, 8.5, 11.14], [-0.4, 7.25, 11.83], [-1.25, 9.15, 12.55], [-0.36, 11.04, 13.03], [1.34, 9.76, 13.75], [0.03, 8.44, 14.71], [-1.32, 9.75, 15.6], [0.34, 11.09, 16.32], [1.28, 9.14, 16.77], [0.42, 7.24, 17.51], [-1.32, 8.48, 18.21], [0.36, 9.75, 18.83], [1.2, 7.81, 19.46], [0.32, 12.32, 20.13], [1.17, 10.36, 20.78], [0.31, 8.41, 21.42], [-1.4, 9.7, 22.08], [0.28, 10.99, 22.72], [1.12, 9.04, 23.37], [0.26, 7.08, 24.02], [1.09, 11.61, 24.67], [0.24, 9.66, 25.31], [-1.48, 10.95, 25.96], [0.21, 12.23, 26.62], [1.05, 10.27, 27.29], [0.04, 1.91, 14.66]]}, "notes_on_the_results": {"doubts": ["For Al as an interstitial, at the boundary: at its highest point along [1-100] the two sides have sheared by 0.4 Å, which one defect couldn't do to a wide boundary, so that barrier may depend on the cell's width.", "For Al as an interstitial, at the boundary: its lowest form also has Ta of the clean cell over 0.7 Å from any site, as when the guest pushes an atom aside or takes its place. Its routes don't pass that form, so its barriers assume equilibrium between the forms, and leaving it may take more.", "For Al as an interstitial, at the boundary: its highest hop along [1-100] moves 4 atoms at once, by 6.8 Å in all, in a cell only 8.2 Å wide, so its barrier may depend on that width."]}, "run_times": ["search for forms and paths on the learned potential PET-MAD (177 atoms): 6,290 s on 16 vCPUs (Intel Xeon).", "r²SCAN relaxations of forms, paths and saddles in the DFT code, 13 runs (177 atoms): 25 to 196 s each on one H100.", "force constants on the learned potential PET-MAD, from which DFT's optimiser starts, 10 runs (177 atoms): 38 to 107 s each on 8 vCPUs (AMD EPYC, Intel Xeon).", "search for forms and paths on the learned potential PET-MAD, 18 runs (129 to 177 atoms): 2 to 2,231 s each on 8 vCPUs (AMD EPYC, Intel Xeon).", "r²SCAN single point, with a search for lower electronic states, in the DFT code, 16 runs (129 to 433 atoms): 38 to 129 s each on one H100.", "PBEsol stresses of the perfect crystal, for its lattice, in the DFT code (2 atoms): 7 s on 16 vCPUs (AMD EPYC).", "PBEsol single point, with a search for lower electronic states, in the DFT code, 5 runs (129 to 177 atoms): 25 to 49 s each on one H100.", "RPBE stresses of the perfect crystal, for its lattice, in the DFT code (2 atoms): 10 s on 16 vCPUs (AMD EPYC).", "RPBE single point, with a search for lower electronic states, in the DFT code, 5 runs (129 to 177 atoms): 28 to 43 s each on one H100.", "r²SCAN single point, with a search for lower electronic states, in the DFT code, 2 runs (128 to 176 atoms): 491 to 1,154 s each on 16 vCPUs (AMD EPYC, Intel Xeon).", "PBEsol single point, with a search for lower electronic states, in the DFT code, 2 runs (128 to 176 atoms): 308 to 2,085 s each on 16 vCPUs (AMD EPYC, AMD EPYC 9755).", "RPBE single point, with a search for lower electronic states, in the DFT code, 2 runs (128 to 176 atoms): 261 to 969 s each on 16 vCPUs (AMD EPYC, Intel Xeon 6975P-C).", "r²SCAN relaxations of forms, paths and saddles in the DFT code, 8 runs (129 atoms): 327 to 4,635 s each on 8 vCPUs (AMD EPYC 9755).", "r²SCAN relaxation (129 atoms): 221 s on 8 vCPUs (AMD EPYC).", "r²SCAN relaxation (433 atoms): 32 s on one H100."]}